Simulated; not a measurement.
{"series": "Adsorption of compounds of Al on GaN(10-10), with one NH₂ on each top Ga and one H on each top N", "what_changes": "the ligands", "about": "These values are gathered from the members' own records, and the series may have further members that aren't given here. A pair of members is compared in the methods that have both. The methods disagree on it if two put it in opposite orders, each by more than any stated margin, and it's otherwise too close to tell if one is within that margin. Signs are counted likewise. A percentage is null where the mean size is within the margin. Agreement between methods doesn't show that they're right.", "quantities": [{"quantity": "adsorption energy, in eV", "methods_and_checks": ["Plane-wave PAW DFT, with one adsorbate in a periodic slab's cell. A learned potential proposed the poses, r²SCAN+rVV10 relaxed the best, and the other functionals took its lowest structure, which they relaxed again on metals and left as it was elsewhere, so another form may be lower in them. Each value is for the lowest structure found in which the adsorbate stays whole, counted from the clean slab and the free adsorbate, and is negative for binding. A member that reacted in every start, or in effect in its lowest structure, is missing. Reactions weren't searched for and no barrier was calculated, so a member with no remark on a lower product may be only metastable too. Members can also differ in their cell, as each one's coverage shows, and unlike surfaces in their slab's thickness and in how fully they're ended."], "members": [{"member": "AlCl3", "note": "1.0 per nm²; Al bonded to the surface's N at 1.95 Å, hydrogen-bonded; counted from the monomer, though its vapour can be largely dimers; its class is unchecked against measurements", "r²SCAN+rVV10": -2.82, "rev-vdW-DF2": -2.5, "RPBE-D3": -2.52, "HSE06-D3": -3.0, "ωB97M-V": -2.84}, {"member": "AlMe2Cl", "note": "1.0 per nm²; Al bonded to the surface's N at 1.97 Å, hydrogen-bonded; counted from the monomer, though its vapour can be largely dimers; its class is unchecked against measurements", "r²SCAN+rVV10": -1.99, "rev-vdW-DF2": -1.73, "RPBE-D3": -1.8, "HSE06-D3": -2.08, "ωB97M-V": -1.99}, {"member": "AlMe3", "note": "1.0 per nm²; Al bonded to the surface's N at 2.02 Å; counted from the monomer, though its vapour can be largely dimers; its class is unchecked against measurements", "r²SCAN+rVV10": -1.58, "rev-vdW-DF2": -1.32, "RPBE-D3": -1.39, "HSE06-D3": -1.63, "ωB97M-V": -1.57}], "agreement": {"margin": 0.05, "all methods": {"on_each_member's_sign": {"agree": 3, "disagree": 0}, "on_each_pair's_order": {"agree": 3, "disagree": 0}}, "rev-vdW-DF2 against r²SCAN+rVV10": {"on_each_member's_sign": {"agree": 3, "disagree": 0}, "on_each_pair's_order": {"agree": 3, "disagree": 0}, "mean_difference": 0.28, "mean_absolute_difference_as_percent_of_the_mean_size": 13.1, "mean_absolute_difference_in_changes_between_members_as_percent_of_their_mean_size": 4.8}, "RPBE-D3 against r²SCAN+rVV10": {"on_each_member's_sign": {"agree": 3, "disagree": 0}, "on_each_pair's_order": {"agree": 3, "disagree": 0}, "mean_difference": 0.227, "mean_absolute_difference_as_percent_of_the_mean_size": 10.6, "mean_absolute_difference_in_changes_between_members_as_percent_of_their_mean_size": 8.9}, "HSE06-D3 against r²SCAN+rVV10": {"on_each_member's_sign": {"agree": 3, "disagree": 0}, "on_each_pair's_order": {"agree": 3, "disagree": 0}, "mean_difference": -0.107, "mean_absolute_difference_as_percent_of_the_mean_size": 5.0, "mean_absolute_difference_in_changes_between_members_as_percent_of_their_mean_size": 10.5}, "ωB97M-V against r²SCAN+rVV10": {"on_each_member's_sign": {"agree": 3, "disagree": 0}, "on_each_pair's_order": {"agree": 3, "disagree": 0}, "mean_difference": -0.00333, "mean_absolute_difference_as_percent_of_the_mean_size": 0.5, "mean_absolute_difference_in_changes_between_members_as_percent_of_their_mean_size": 2.4}}}]}